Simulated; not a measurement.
{"formula": "Sr2Zn5Sn", "space_group": "Cmcm", "property": "plasma frequency and Fermi velocity", "method": {"name": "r²SCAN", "program": "The DFT code and BoltzTraP2 26.3.1", "known_error": "In our tests on 28 metals, its plasma frequencies missed the measured ones by 13% in the median and were mostly too high, most of all in the magnets Fe and FeSn, at 1.7 and 2.6 times the measured."}, "notes": ["BoltzTraP2 interpolated the bands from 5128 irreducible k-points. The sums over the Fermi surface are at 300 K, without spin–orbit coupling. The plasma frequency is Drude's, unscreened. All electrons are taken to have one mean free path λ, which isn't calculated. Correlations that make electrons heavier are left out."], "values": {"plasma_frequency_eV": 3.28, "rms_fermi_velocity_1e5_m_per_s": 3.87, "resistivity_times_mean_free_path_1e-16_ohm_m2": 19.7, "lowest_plasma_frequency_eV": 2.71, "highest_plasma_frequency_eV": 3.75, "resistivity_times_mean_free_path_along_best_axis_1e-16_ohm_m2": 15.6, "resistivity_times_mean_free_path_along_worst_axis_1e-16_ohm_m2": 28.9}, "structure": {"cell": {"a": 4.622, "b": 16.759, "c": 9.271}, "sites": [["Sr", "4a", 0, 0, 0], ["Sr", "4c", 0, 0.2047, 0.25], ["Zn", "4c", 0, 0.3972, 0.25], ["Zn", "8f", 0, 0.1846, 0.6111], ["Zn", "8f", 0, 0.343, 0.509], ["Sn", "4c", 0, 0.5607, 0.25]], "relaxed_in": "r²SCAN", "starting_structure": "a guess, made by putting other elements into a structure that a learned potential had relaxed, and scaling its cell"}, "ground_state": {"method": "r²SCAN", "program": "dft", "energy_above_hull_meV_per_atom": 70, "magnetic_order": "none"}, "notes_on_the_results": {"notes": ["The plasma frequency is 3.75 eV along c, 3.31 along a and 2.71 along b, with a root mean square of 3.28. On their own k-mesh, these sums have 0.62 states per eV and atom at the Fermi level.", "The resistivity times λ is 15.6 × 10⁻¹⁶ Ω m² along c, 18.6 along a and 28.9 along b, with a harmonic mean of 19.7."]}, "run_times": {"this_property": ["r²SCAN single point with band energies, 13 runs (16 atoms, 144 k-points): from 16 s (bands at 56 k-points) to 2.2 min (bands at 1,848 k-points) on 16 vCPUs (AMD EPYC), summing to 12 min.", "BoltzTraP2, band interpolation and Boltzmann transport, 5 runs (16 atoms, 9 bands): from 3 s (56 irreducible k-points) to 20 s (1,848 irreducible k-points) on 4 vCPUs (AMD EPYC), summing to 37 s.", "BoltzTraP2, band interpolation and Boltzmann transport (16 atoms, 9 bands, 5,128 irreducible k-points): 82 s on 32 vCPUs (Intel Xeon).", "Together these used 3.9 vCPU-hours."]}}